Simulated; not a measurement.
{"material": "Pm-3m LaMg(100) on F-43m HfPdSn(100)", "family": "metals on semiconductors and insulators", "design": {"substrate": "HfPdSn", "film": "LaMg", "fit": 1}, "method": "One abrupt interface between two stoichiometric slabs in vacuum, at 0 K, with the film strained to the substrate. Indices are on the axes of each space group's standard setting. Each crystal was relaxed beforehand in r²SCAN+rVV10 in VASP. The learned potential PET-MAD ranked its faces and endings, and with D3 chose the arrangement, and but for magnetic metals and some other magnets set the film's thinning and inner displacements and each slab's far face, which DFT holds as they are. r²SCAN+rVV10 in our DFT code (PAW, 480 eV, dipole correction) relaxed up to 6 Å on each side of the interface, and the same atoms of each slab alone, for up to three pairs of endings. The values are those of the pair with the highest work of separation less the cost of its two cuts, which is the potential's less what the bare slabs gain in DFT. Band edges are those of the unstrained bulk crystals in HSE06, plus any spin–orbit shift from r²SCAN in VASP, lined up by the atoms' potentials in each slab's middle, and followed to the interface along any field there.", "check_against_measurements": {"summary": "The barriers were compared with published measurements on 249 pairs, whatever face was measured and with a pair's two barriers related by its measured gap, and were 0.45 eV off for electrons and 0.53 for holes (root mean square), with the largest misses on wide gaps. Their differences between two substrates under one metal beat predicting none, though for electrons only narrowly without the gaps of over 5 eV, but those between two metals on one substrate didn't: they were 0.44 eV off against 0.38, though 70% of those measured at 0.2 eV or more had the right sign. The works were compared with those of 62 pairs, mostly from liquid drops on ceramics or glass and then raised by 28% (the median by which the solid metals' calculated surface energies exceed their liquids' measured surface tensions), and were 0.76 J/m² too high on average, most of all on nitrides, SiC and diamond, and their differences were worse than predicting none (1.04 against 0.54 J/m²). The dipole is unchecked. Where two metals' barriers were calculated to differ by 0.65 eV or more, the measured difference was typically a third of that, so a ranking of metals is the calculation's, and may not hold in real contacts. The 25 electron barriers that were calculated at 0.6 eV or less, with 1.5 eV or more for holes, were 0.5 eV too low on average. About a fifth of the library was added after this comparison: most of its magnets, ordered alloys and semimetals, every crystal of over 24 atoms, and those with Pr, Nd or a noble gas. Eleven electron barriers with those metals, seven of them Cr's, were then 0.77 eV off, or 0.43 without Cr on BN, which was 2.2 eV too low. Three more were stopped unfinished.", "properties": {"electron barrier": {"bar": "missed, with an error in a change of substrate of 0.63 eV, against a bar of 0.40 and 1.31 for predicting no change", "least_change_taken_as_resolved": "0.65 eV"}, "hole barrier": {"bar": "missed, with an error in a change of substrate of 0.80 eV, against a bar of 0.40 and 1.71 for predicting no change", "least_change_taken_as_resolved": "0.8 eV"}}, "failed": {"a barrier's change between two metals on one substrate": "an error of 0.44 eV, against a bar of 0.40 and 0.38 for predicting no change", "work of separation": "an error in a change of 1.04 J/m², against a bar of 0.45 and 0.54 for predicting no change"}}, "known_limit": "Against measurements of liquid metals on crystals with a gap, this method's works of separation did worse than predicting no change. They are those of ideal, clean faces, and can be many times the measured ones, above all on diamond, SiC and nitrides. Our DFT code often warns that a k-mesh, which is shifted off Γ, lacks the crystal's symmetry. For 107 bulk crystals with that warning, the HSE06 gaps were within 0.1 eV of VASP's. Its effect on the slabs is untested.", "warnings": ["Nothing tests how far the two crystals would react in time, or whether this interface could be grown. Other faces, endings or oxygen contents can give very different values."], "caution": "Some of these results are doubtful; see the notes after them.", "substrate": {"formula": "HfPdSn", "space_group": "F-43m", "lattice_lengths_A": [6.301, 6.301, 6.301], "face": "(100)", "cells_in_the_ending": 2, "outer_planes_before_relaxing": "Pd, Hf₂Sn₂ at 1.6 Å", "on_the_relaxed_bare_face": "each element's outermost atom lies at a depth of 0.0 Å for Pd, 1.2 Å for Sn and 1.4 Å for Hf", "hse06_gap_eV": 0.58, "r2scan_rvv10_gap_without_spin_orbit_coupling_eV": 0.48, "spin_orbit_coupling_included": true, "bare_ionisation_energy_eV": 4.46, "bare_electron_affinity_eV": 3.88}, "film": {"formula": "LaMg", "space_group": "Pm-3m", "lattice_lengths_A": [3.963, 3.963, 3.963], "face": "(100)", "cells_in_the_ending": 1, "outer_planes_before_relaxing": "La, Mg at 2.0 Å", "on_the_relaxed_bare_face": "each element's outermost atom lies at a depth of 0.0 Å for La and 1.8 Å for Mg", "note": "The lattice lengths are the unstrained crystal's, and the bare levels the strained film's.", "bare_work_function_eV": 2.52}, "fit": "5 cells of LaMg(100) on 4 of HfPdSn(100), with [02-1] along [01-1], in 79.4 Å² and 114 atoms; the film is strained by +0.5% and +0.5% in the plane and −0.8% along its normal", "values": {"electron_barrier_eV": 0.15, "hole_barrier_eV": 0.43, "work_of_separation_J_per_m2": 2.17, "shortest_distance_across_A": 2.94, "interface_dipole_eV": -1.52}, "standard_errors": {}, "definitions": {"electron_barrier_eV": "The substrate's conduction edge less the Fermi level.", "hole_barrier_eV": "The Fermi level less the substrate's valence edge.", "work_of_separation_J_per_m2": "The energy to part the interface into two relaxed slabs, with the film still strained.", "shortest_distance_across_A": "The shortest distance between an atom of the substrate and one of the film.", "interface_dipole_eV": "How far joining raises the film's levels against the substrate's, from where a common vacuum level puts them."}, "search": ["the learned potential PET-MAD, with D3's dispersion, relaxed 32 placings of 2 pairs of endings, and has a work of separation of 2.40 J/m² for this one", "HfPdSn(100) is made neutral by a partly filled outer plane, and ends, before relaxing and in 2 cells of its face, in Pd, Hf₂Sn₂ at 1.6 Å", "LaMg ends, before relaxing and in one cell of its face, in La, Mg at 2.0 Å"], "other_endings": ["in the same DFT with LaMg ending in Mg, La at 2.0 Å, which ranks 0.19 J/m² behind: electron barrier 0.12 eV, hole barrier 0.46 eV, dipole −0.46 eV and work of separation 1.97 J/m², with a bare work function of 3.53 eV for LaMg and Mg–Pd nearest across (its joined cell's furthest atom, of Mg, moved 1.14 Å; less sure, for states deep in a bare slab's gap and a slab that may have changed form)"], "bonding": "shortest distance across 2.94 Å (Mg–Pd, the film's atom first); contacts within 1.17 times their covalent radii and 0.7 Å of both atoms' shortest: Mg–Pd 2.5 per nm² at 2.94–3.04 Å, La–Pd 8.8 per nm² at 3.08–3.63 Å, La–Sn 11.3 per nm² at 3.20–3.74 Å, La–Hf 11.3 per nm² at 3.20–3.72 Å", "structure": {"cell_A": [[0.0, 8.911, 0.0], [-8.911, 0.0, 0.0], [0.0, 0.0, 46.08]], "symbols": "Pd Hf Sn Hf Sn Pd Pd Hf Sn Hf Sn Pd Pd Hf Sn Hf Sn Pd Pd Hf Sn Hf Sn Pd Pd Hf Sn Hf Sn Pd Pd Hf Sn Hf Sn Pd Pd Hf Sn Hf Sn Pd Pd Hf Sn Hf Sn Pd Pd Hf Sn Hf Sn Pd Pd Hf Sn Hf Sn Pd Pd Hf Sn Hf Sn Pd Pd Hf Sn Hf Sn Pd Pd Hf Sn Hf Sn Pd Pd Hf Sn Hf Sn Pd Mg La Mg La Mg La Mg La Mg La Mg La Mg La Mg La Mg La Mg La Mg La Mg La Mg La Mg La Mg La", "substrate_atoms": 84, "positions_from_the_learned_potential_A": [[-2.22, 4.45, 6.66], [-4.47, 4.46, 8.03], [-6.68, 6.5, 7.81], [-8.9, 4.46, 8.03], [-6.68, 2.4, 7.8], [-8.91, 6.68, 9.55], [-8.91, 2.23, 9.55], [-6.68, 2.23, 11.09], [-0.0, 4.46, 11.11], [-2.23, 2.22, 11.09], [-8.91, 0.0, 11.11], [-2.23, 4.46, 12.67], [-6.68, 4.46, 12.67], [-4.46, 4.46, 14.25], [-2.23, 2.23, 14.25], [0.0, 4.46, 14.25], [-6.68, 2.23, 14.25], [0.0, 6.68, 15.82], [0.0, 2.23, 15.82], [-6.68, 2.23, 17.4], [-0.0, 4.46, 17.4], [-6.68, 6.68, 17.4], [-4.46, 4.46, 17.4], [-2.23, 4.46, 18.97], [-6.68, 4.46, 18.97], [-4.46, 4.46, 20.55], [-2.23, 2.23, 20.55], [0.0, 4.46, 20.55], [-2.23, 6.68, 20.55], [-0.0, 6.68, 22.12], [-0.0, 2.23, 22.12], [-2.23, 6.67, 23.69], [-8.9, 4.45, 23.67], [-2.24, 2.21, 23.7], [-0.01, 0.01, 23.68], [-2.23, 4.42, 25.22], [-6.65, 4.46, 25.26], [-0.04, 0.01, 26.73], [-6.78, 6.73, 26.86], [-8.89, 4.42, 26.71], [-6.53, 2.25, 26.99], [-0.03, 2.19, 28.38], [-6.68, 8.91, 6.66], [-0.01, 0.0, 8.03], [-2.23, 2.05, 7.81], [-4.44, 0.0, 8.03], [-2.23, 6.86, 7.8], [-4.46, 2.23, 9.55], [-4.45, 6.68, 9.55], [-2.23, 6.69, 11.09], [-4.46, 0.0, 11.11], [-6.68, 6.68, 11.09], [-4.45, 4.46, 11.11], [-6.68, 8.91, 12.67], [-2.23, 8.91, 12.67], [0.0, 0.0, 14.25], [-6.68, 6.68, 14.25], [-4.46, 0.0, 14.25], [-2.23, 6.68, 14.25], [-4.46, 2.23, 15.82], [-4.46, 6.68, 15.82], [-2.23, 6.68, 17.4], [-4.46, 8.91, 17.4], [-2.23, 2.23, 17.4], [-0.0, 8.91, 17.4], [-6.68, 8.91, 18.97], [-2.23, 8.91, 18.97], [0.0, 0.0, 20.55], [-6.68, 6.68, 20.55], [-4.46, 0.0, 20.55], [-6.68, 2.23, 20.55], [-4.46, 2.23, 22.12], [-4.46, 6.68, 22.12], [-6.67, 2.24, 23.71], [-4.47, 8.91, 23.69], [-6.68, 6.69, 23.7], [-4.45, 4.46, 23.69], [-6.69, 0.04, 25.25], [-2.26, 8.9, 25.25], [-4.41, 4.51, 26.83], [-2.39, 2.2, 26.97], [-4.48, 8.83, 26.85], [-2.13, 6.64, 26.86], [-4.44, 6.59, 28.46], [-1.7, 1.4, 39.42], [-4.38, 2.29, 37.46], [-1.7, 1.41, 35.5], [-4.25, 2.37, 33.32], [-1.19, 1.63, 31.57], [-4.4, 2.27, 29.65], [-7.05, 3.18, 39.42], [-0.81, 4.07, 37.46], [-7.04, 3.19, 35.5], [-0.98, 4.25, 33.52], [-7.27, 2.91, 31.84], [-1.68, 4.45, 29.53], [-8.83, 6.75, 39.42], [-2.6, 7.64, 37.46], [-8.83, 6.75, 35.5], [-2.49, 7.67, 33.56], [-8.77, 6.81, 31.59], [-2.19, 8.43, 29.52], [-5.27, 8.53, 39.42], [-7.94, 0.51, 37.46], [-5.26, 8.54, 35.5], [-7.87, 0.4, 33.69], [-5.11, 8.31, 31.77], [-7.13, 0.06, 29.49], [-3.48, 4.96, 39.42], [-6.16, 5.85, 37.46], [-3.48, 4.97, 35.5], [-6.25, 5.77, 33.65], [-3.99, 5.48, 31.33], [-6.84, 4.85, 29.44]], "relaxed_positions_A": [[-2.22, 4.45, 6.66], [-4.47, 4.46, 8.03], [-6.68, 6.5, 7.81], [-8.9, 4.46, 8.03], [-6.68, 2.4, 7.8], [-8.91, 6.68, 9.55], [-8.91, 2.23, 9.55], [-6.68, 2.23, 11.09], [-0.0, 4.46, 11.11], [-2.23, 2.22, 11.09], [-8.91, 0.0, 11.11], [-2.23, 4.46, 12.67], [-6.68, 4.46, 12.67], [-4.46, 4.46, 14.25], [-2.23, 2.23, 14.25], [0.0, 4.46, 14.25], [-6.68, 2.23, 14.25], [0.0, 6.68, 15.82], [0.0, 2.23, 15.82], [-6.68, 2.23, 17.4], [0.0, 4.46, 17.4], [-6.68, 6.68, 17.4], [-4.46, 4.46, 17.4], [-2.23, 4.46, 18.97], [-6.68, 4.46, 18.97], [-4.46, 4.46, 20.55], [-2.23, 2.23, 20.55], [0.0, 4.46, 20.55], [-2.23, 6.68, 20.55], [0.0, 6.68, 22.12], [0.0, 2.23, 22.12], [-2.23, 6.68, 23.69], [-8.9, 4.45, 23.67], [-2.24, 2.21, 23.71], [0.0, 0.01, 23.69], [-2.24, 4.42, 25.21], [-6.65, 4.42, 25.28], [-0.05, -0.1, 26.81], [-6.75, 6.7, 26.86], [-8.91, 4.43, 26.74], [-6.58, 2.23, 27.05], [-0.08, 2.13, 28.4], [-6.68, 8.91, 6.66], [-0.01, 0.0, 8.03], [-2.23, 2.05, 7.81], [-4.44, 0.0, 8.03], [-2.23, 6.86, 7.8], [-4.46, 2.23, 9.55], [-4.45, 6.68, 9.55], [-2.23, 6.69, 11.09], [-4.46, 0.0, 11.11], [-6.68, 6.68, 11.09], [-4.45, 4.46, 11.11], [-6.68, 8.91, 12.67], [-2.23, 8.91, 12.67], [0.0, 0.0, 14.25], [-6.68, 6.68, 14.25], [-4.46, 0.0, 14.25], [-2.23, 6.68, 14.25], [-4.46, 2.23, 15.82], [-4.46, 6.68, 15.82], [-2.23, 6.68, 17.4], [-4.46, 8.91, 17.4], [-2.23, 2.23, 17.4], [0.0, 8.91, 17.4], [-6.68, 8.91, 18.97], [-2.23, 8.91, 18.97], [0.0, 0.0, 20.55], [-6.68, 6.68, 20.55], [-4.46, 0.0, 20.55], [-6.68, 2.23, 20.55], [-4.46, 2.23, 22.12], [-4.46, 6.68, 22.12], [-6.68, 2.23, 23.73], [-4.47, 8.91, 23.71], [-6.68, 6.69, 23.72], [-4.46, 4.45, 23.68], [-6.68, 0.04, 25.29], [-2.25, 8.91, 25.26], [-4.42, 4.47, 26.86], [-2.36, 2.21, 26.97], [-4.47, 8.84, 26.91], [-2.16, 6.64, 26.83], [-4.44, 6.54, 28.48], [-1.59, 1.44, 39.61], [-4.27, 2.33, 37.65], [-1.59, 1.45, 35.69], [-4.05, 2.36, 33.6], [-0.84, 1.83, 31.33], [-4.23, 2.31, 29.72], [-6.94, 3.23, 39.61], [-0.7, 4.12, 37.65], [-6.93, 3.23, 35.69], [-0.92, 4.28, 33.62], [-6.96, 3.01, 32.07], [-1.5, 4.78, 29.54], [-8.72, 6.79, 39.61], [-2.48, 7.68, 37.65], [-8.72, 6.8, 35.69], [-2.38, 7.74, 33.69], [-8.59, 6.86, 31.8], [-2.15, 8.34, 29.66], [-5.15, 8.57, 39.61], [-7.83, 0.55, 37.65], [-5.15, 8.58, 35.69], [-7.83, 0.5, 33.88], [-5.11, 8.44, 31.98], [-7.09, -0.01, 29.54], [-3.37, 5.01, 39.61], [-6.05, 5.9, 37.65], [-3.37, 5.02, 35.69], [-6.11, 5.82, 33.88], [-4.12, 5.57, 31.24], [-7.03, 4.84, 29.44]], "largest_force_eV_per_A": 0.071}, "notes_on_the_results": {"warnings": ["Alone, the slab of HfPdSn has states deep in its gap, as a face that isn't fully reconstructed does. Its bare levels, the dipole and the work may therefore be far from a real surface's, and so may the line-up where the crystals hardly bond.", "The joined cell has rearranged, moving an atom of La in LaMg by 1.5 Å, and another search could end elsewhere.", "In the joined cell, through much of the slab of LaMg, some distances between neighbours have changed by about 0.3 Å beyond any strain, so it may no longer have the structure that is named."]}, "run_times": ["structure search with the learned potential PET-MAD and D3 (114 atoms): 147 s on 16 vCPUs (AMD EPYC).", "r²SCAN+rVV10 potentials and edges of a bulk crystal in our DFT code (3 atoms): 12 s on 16 vCPUs (Intel Xeon).", "HSE06 band edges of a bulk crystal in our DFT code (3 atoms): 8 s on 16 vCPUs (AMD EPYC).", "r²SCAN+rVV10 relaxation of a slab in our DFT code, 4 runs (84 to 114 atoms): 128 to 1,351 s each on 16 vCPUs (AMD EPYC, Intel Xeon).", "r²SCAN+rVV10 single point of a slab in our DFT code, 3 runs (84 to 114 atoms): 165 to 803 s each on 16 vCPUs (AMD EPYC).", "r²SCAN+rVV10 relaxation of a slab in our DFT code, 2 runs (30 atoms): 49 to 59 s each on 16 vCPUs (AMD EPYC).", "r²SCAN+rVV10 single point of a slab in our DFT code, 2 runs (30 atoms): 46 to 71 s each on 16 vCPUs (AMD EPYC)."]}